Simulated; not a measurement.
{"material": "Pm-3m ZrIr₃(100) on Fm-3m MgS(100)", "family": "metals on semiconductors and insulators", "design": {"substrate": "MgS", "film": "ZrIr3", "fit": 1}, "method": "One abrupt interface between two stoichiometric slabs in vacuum, at 0 K, with the film strained to the substrate. Indices are on the axes of each space group's standard setting. Each crystal was relaxed beforehand in r²SCAN+rVV10 in VASP. The learned potential PET-MAD ranked its faces and endings, and with D3 chose the arrangement, and but for magnetic metals and some other magnets set the film's thinning and inner displacements and each slab's far face, which DFT holds as they are. r²SCAN+rVV10 in our DFT code (PAW, 480 eV, dipole correction) relaxed up to 6 Å on each side of the interface, and the same atoms of each slab alone, for up to three pairs of endings. The values are those of the pair with the highest work of separation less the cost of its two cuts, which is the potential's less what the bare slabs gain in DFT. Band edges are those of the unstrained bulk crystals in HSE06, plus any spin–orbit shift from r²SCAN in VASP, lined up by the atoms' potentials in each slab's middle, and followed to the interface along any field there.", "check_against_measurements": {"summary": "The barriers were compared with published measurements on 249 pairs, whatever face was measured and with a pair's two barriers related by its measured gap, and were 0.45 eV off for electrons and 0.53 for holes (root mean square), with the largest misses on wide gaps. Their differences between two substrates under one metal beat predicting none, though for electrons only narrowly without the gaps of over 5 eV, but those between two metals on one substrate didn't: they were 0.44 eV off against 0.38, though 70% of those measured at 0.2 eV or more had the right sign. The works were compared with those of 62 pairs, mostly from liquid drops on ceramics or glass and then raised by 28% (the median by which the solid metals' calculated surface energies exceed their liquids' measured surface tensions), and were 0.76 J/m² too high on average, most of all on nitrides, SiC and diamond, and their differences were worse than predicting none (1.04 against 0.54 J/m²). The dipole is unchecked. Where two metals' barriers were calculated to differ by 0.65 eV or more, the measured difference was typically a third of that, so a ranking of metals is the calculation's, and may not hold in real contacts. The 25 electron barriers that were calculated at 0.6 eV or less, with 1.5 eV or more for holes, were 0.5 eV too low on average. About a fifth of the library was added after this comparison: most of its magnets, ordered alloys and semimetals, every crystal of over 24 atoms, and those with Pr, Nd or a noble gas. Eleven electron barriers with those metals, seven of them Cr's, were then 0.77 eV off, or 0.43 without Cr on BN, which was 2.2 eV too low. Three more were stopped unfinished.", "properties": {"electron barrier": {"bar": "missed, with an error in a change of substrate of 0.63 eV, against a bar of 0.40 and 1.31 for predicting no change", "least_change_taken_as_resolved": "0.65 eV"}, "hole barrier": {"bar": "missed, with an error in a change of substrate of 0.80 eV, against a bar of 0.40 and 1.71 for predicting no change", "least_change_taken_as_resolved": "0.8 eV"}}, "failed": {"a barrier's change between two metals on one substrate": "an error of 0.44 eV, against a bar of 0.40 and 0.38 for predicting no change", "work of separation": "an error in a change of 1.04 J/m², against a bar of 0.45 and 0.54 for predicting no change"}}, "known_limit": "Against measurements of liquid metals on crystals with a gap, this method's works of separation did worse than predicting no change. They are those of ideal, clean faces, and can be many times the measured ones, above all on diamond, SiC and nitrides. Our DFT code often warns that a k-mesh, which is shifted off Γ, lacks the crystal's symmetry. For 107 bulk crystals with that warning, the HSE06 gaps were within 0.1 eV of VASP's. Its effect on the slabs is untested.", "warnings": ["Nothing tests how far the two crystals would react in time, or whether this interface could be grown. Other faces, endings or oxygen contents can give very different values."], "substrate": {"formula": "MgS", "space_group": "Fm-3m", "lattice_lengths_A": [5.18, 5.18, 5.18], "face": "(100)", "cells_in_the_ending": 1, "outer_planes_before_relaxing": "MgS, MgS at 2.6 Å", "on_the_relaxed_bare_face": "each element's outermost atom lies at a depth of 0.0 Å for S and 0.2 Å for Mg", "hse06_gap_eV": 3.83, "r2scan_rvv10_gap_without_spin_orbit_coupling_eV": 3.46, "spin_orbit_coupling_included": false, "bare_ionisation_energy_eV": 5.99, "bare_electron_affinity_eV": 2.16}, "film": {"formula": "ZrIr3", "space_group": "Pm-3m", "lattice_lengths_A": [3.943, 3.943, 3.943], "face": "(100)", "cells_in_the_ending": 1, "outer_planes_before_relaxing": "Ir₂, ZrIr at 2.0 Å", "on_the_relaxed_bare_face": "each element's outermost atom lies at a depth of 0.0 Å for Ir and 1.8 Å for Zr", "note": "The lattice lengths are the unstrained crystal's, and the bare levels the strained film's.", "bare_work_function_eV": 5.17}, "fit": "4 cells of ZrIr₃(100) on 5 of MgS(100), with [001] along [01-3], in 67.1 Å² and 118 atoms; the film is strained by +3.9% and +3.9% in the plane and −2.9% along its normal", "values": {"electron_barrier_eV": 0.95, "hole_barrier_eV": 2.89, "work_of_separation_J_per_m2": 1.98, "shortest_distance_across_A": 2.46, "interface_dipole_eV": 2.06}, "standard_errors": {}, "definitions": {"electron_barrier_eV": "The substrate's conduction edge less the Fermi level.", "hole_barrier_eV": "The Fermi level less the substrate's valence edge.", "work_of_separation_J_per_m2": "The energy to part the interface into two relaxed slabs, with the film still strained.", "shortest_distance_across_A": "The shortest distance between an atom of the substrate and one of the film.", "interface_dipole_eV": "How far joining raises the film's levels against the substrate's, from where a common vacuum level puts them."}, "search": ["the learned potential PET-MAD, with D3's dispersion, relaxed 32 placings of 2 pairs of endings, and has a work of separation of 2.17 J/m² for this one", "MgS ends, before relaxing and in one cell of its face, in MgS, MgS at 2.6 Å", "ZrIr₃ ends, before relaxing and in one cell of its face, in Ir₂, ZrIr at 2.0 Å"], "other_endings": ["in the same DFT with ZrIr₃ ending in ZrIr, Ir₂ at 2.0 Å, which ranks 0.32 J/m² behind: electron barrier 0.46 eV, hole barrier 3.38 eV, dipole +1.99 eV and work of separation 1.59 J/m², with a bare work function of 4.60 eV for ZrIr₃ and Ir–S nearest across (its joined cell's furthest atom, of Mg, moved 0.34 Å)"], "bonding": "shortest distance across 2.46 Å (Ir–S, the film's atom first); contacts within 1.17 times their covalent radii and 0.7 Å of both atoms' shortest: Ir–S 11.9 per nm² at 2.46–2.50 Å, Ir–Mg 17.9 per nm² at 2.62–2.99 Å", "structure": {"cell_A": [[3.663, 7.326, 0.0], [-7.326, 3.663, 0.0], [0.0, 0.0, 40.96]], "symbols": "Mg S Mg S Mg S Mg S Mg S Mg S Mg S Mg S Mg S Mg S Mg S Mg S Mg S Mg S Mg S Mg S Mg S Mg S Mg S Mg S Mg S Mg S Mg S Mg S Mg S Mg S Mg S Mg S Mg S Mg S Mg S Mg S Mg S Mg S Mg S Zr Ir Ir Ir Zr Ir Ir Ir Zr Ir Ir Ir Zr Ir Ir Ir Zr Ir Ir Ir Zr Ir Ir Ir Zr Ir Ir Ir Zr Ir Ir Ir Zr Ir Ir Ir Zr Ir Ir Ir Zr Ir Ir Ir Zr Ir Ir Ir", "substrate_atoms": 70, "positions_from_the_learned_potential_A": [[-0.0, 7.32, 6.97], [-1.83, 5.49, 6.79], [-1.83, 5.49, 9.4], [-3.66, 7.32, 9.48], [-3.66, 3.66, 12.04], [-1.83, 5.49, 12.04], [-1.83, 5.49, 14.63], [-0.0, 3.66, 14.63], [-3.66, 3.66, 17.22], [-1.83, 5.49, 17.22], [-1.83, 5.47, 19.79], [-3.7, 3.63, 19.85], [-3.5, 3.71, 22.37], [-1.88, 5.57, 22.41], [-3.67, 3.66, 6.97], [-1.83, 9.15, 6.79], [-1.83, 9.16, 9.4], [-3.66, 10.99, 9.48], [-3.66, 7.33, 12.04], [-1.83, 9.16, 12.04], [-1.83, 9.16, 14.63], [-0.0, 7.33, 14.63], [-3.66, 7.33, 17.22], [-1.83, 9.16, 17.22], [-1.83, 9.16, 19.65], [-3.62, 7.36, 19.85], [-3.83, 7.28, 22.37], [-1.81, 9.14, 23.34], [-3.67, 7.32, 6.97], [-5.5, 5.49, 6.79], [-5.49, 5.49, 9.4], [-0.0, 3.66, 9.48], [0.0, 0.0, 12.04], [-5.49, 5.49, 12.04], [-5.49, 5.49, 14.63], [-3.66, 3.66, 14.63], [0.0, 0.0, 17.22], [-5.49, 5.49, 17.22], [-5.5, 5.53, 19.79], [-3.63, 10.95, 19.85], [-0.04, 0.16, 22.37], [-5.45, 5.42, 22.38], [3.66, 7.32, 6.97], [1.83, 5.49, 6.79], [1.83, 5.49, 9.4], [-0.0, 7.32, 9.48], [-0.0, 3.66, 12.04], [1.83, 5.49, 12.04], [1.83, 5.49, 14.63], [-3.66, 7.33, 14.63], [-0.0, 3.66, 17.22], [1.83, 5.49, 17.22], [1.8, 5.49, 19.79], [-0.0, 3.67, 19.88], [0.01, 3.65, 22.61], [1.91, 5.54, 22.4], [-0.0, 3.66, 6.97], [-1.83, 1.83, 6.79], [-1.83, 1.83, 9.4], [-3.66, 3.66, 9.48], [-0.0, 7.33, 12.04], [-1.83, 1.83, 12.04], [-1.83, 1.83, 14.63], [-0.0, 0.0, 14.63], [-0.0, 7.33, 17.22], [-1.83, 1.83, 17.22], [-1.8, 1.84, 19.79], [-0.03, 7.36, 19.85], [0.05, 7.17, 22.37], [-1.9, 1.79, 22.39], [-2.73, 2.72, 34.17], [0.02, 3.63, 34.13], [-1.82, 4.55, 32.33], [-0.9, 1.8, 32.33], [-2.74, 2.72, 30.35], [0.02, 3.63, 30.39], [-1.82, 4.55, 28.48], [-0.91, 1.8, 28.48], [-2.71, 2.76, 26.55], [0.02, 3.63, 26.45], [-1.78, 4.62, 24.65], [-0.98, 1.83, 24.64], [-0.9, 6.38, 34.17], [1.85, 7.29, 34.13], [0.02, 8.21, 32.33], [0.93, 5.47, 32.33], [-0.91, 6.38, 30.35], [1.85, 7.3, 30.39], [0.01, 8.22, 28.48], [0.94, 5.47, 28.48], [-0.86, 6.36, 26.55], [1.85, 7.29, 26.5], [0.01, 8.23, 24.77], [1.01, 5.44, 24.64], [-6.4, 4.55, 34.17], [-3.64, 5.46, 34.13], [-5.48, 6.38, 32.33], [-4.56, 3.63, 32.33], [-6.4, 4.55, 30.35], [-3.65, 5.46, 30.39], [-5.48, 6.37, 28.48], [-4.57, 3.63, 28.48], [-6.45, 4.56, 26.54], [-3.65, 5.47, 26.5], [-5.5, 6.3, 24.64], [-4.58, 3.63, 24.77], [-4.57, 8.21, 34.17], [-1.81, 9.12, 34.13], [-3.65, 10.04, 32.33], [-2.73, 7.3, 32.33], [-4.57, 8.21, 30.35], [-1.82, 9.13, 30.39], [-3.65, 10.03, 28.48], [-2.73, 7.3, 28.48], [-4.58, 8.17, 26.54], [-1.82, 9.12, 26.61], [-3.64, 10.02, 24.75], [-2.7, 7.3, 24.75]], "relaxed_positions_A": [[-0.0, 7.32, 6.97], [-1.83, 5.49, 6.79], [-1.83, 5.49, 9.4], [-3.66, 7.32, 9.48], [-3.66, 3.66, 12.04], [-1.83, 5.49, 12.04], [-1.83, 5.49, 14.63], [0.0, 3.66, 14.63], [-3.66, 3.66, 17.22], [-1.83, 5.49, 17.22], [-1.83, 5.46, 19.82], [-3.7, 3.63, 19.84], [-3.52, 3.71, 22.42], [-1.85, 5.55, 22.38], [-3.67, 3.66, 6.97], [-1.83, 9.15, 6.79], [-1.83, 9.16, 9.4], [-3.66, 10.99, 9.48], [-3.66, 7.33, 12.04], [-1.83, 9.16, 12.04], [-1.83, 9.16, 14.63], [0.0, 7.33, 14.63], [-3.66, 7.33, 17.22], [-1.83, 9.16, 17.22], [-1.83, 9.16, 19.7], [-3.63, 7.36, 19.84], [-3.81, 7.27, 22.43], [-1.82, 9.15, 23.34], [-3.67, 7.32, 6.97], [-5.5, 5.49, 6.79], [-5.49, 5.49, 9.4], [-0.0, 3.66, 9.48], [0.0, 0.0, 12.04], [-5.49, 5.49, 12.04], [-5.49, 5.49, 14.63], [-3.66, 3.66, 14.63], [0.0, 0.0, 17.22], [-5.49, 5.49, 17.22], [-5.5, 5.53, 19.82], [-3.63, 10.95, 19.84], [-0.05, 0.14, 22.43], [-5.47, 5.44, 22.37], [3.66, 7.32, 6.97], [1.83, 5.49, 6.79], [1.83, 5.49, 9.4], [-0.0, 7.32, 9.48], [0.0, 3.66, 12.04], [1.83, 5.49, 12.04], [1.83, 5.49, 14.63], [-3.66, 7.33, 14.63], [0.0, 3.66, 17.22], [1.83, 5.49, 17.22], [1.8, 5.49, 19.82], [0.0, 3.66, 19.81], [0.01, 3.65, 22.64], [1.89, 5.51, 22.38], [-0.0, 3.66, 6.97], [-1.83, 1.83, 6.79], [-1.83, 1.83, 9.4], [-3.66, 3.66, 9.48], [0.0, 7.33, 12.04], [-1.83, 1.83, 12.04], [-1.83, 1.83, 14.63], [0.0, 0.0, 14.63], [0.0, 7.33, 17.22], [-1.83, 1.83, 17.22], [-1.8, 1.83, 19.82], [-0.03, 7.36, 19.84], [0.06, 7.17, 22.42], [-1.88, 1.8, 22.37], [-2.74, 2.72, 34.15], [0.02, 3.64, 34.11], [-1.82, 4.55, 32.3], [-0.9, 1.81, 32.31], [-2.74, 2.72, 30.32], [0.01, 3.64, 30.37], [-1.82, 4.56, 28.49], [-0.91, 1.8, 28.49], [-2.71, 2.77, 26.56], [0.01, 3.64, 26.42], [-1.77, 4.62, 24.67], [-0.98, 1.85, 24.66], [-0.9, 6.39, 34.15], [1.85, 7.3, 34.11], [0.01, 8.21, 32.3], [0.93, 5.47, 32.31], [-0.91, 6.39, 30.32], [1.84, 7.3, 30.37], [0.01, 8.22, 28.49], [0.93, 5.47, 28.48], [-0.86, 6.36, 26.56], [1.84, 7.3, 26.48], [-0.02, 8.24, 24.82], [0.99, 5.43, 24.67], [-6.4, 4.56, 34.15], [-3.65, 5.47, 34.11], [-5.48, 6.38, 32.3], [-4.56, 3.64, 32.31], [-6.4, 4.56, 30.32], [-3.65, 5.47, 30.37], [-5.48, 6.38, 28.48], [-4.57, 3.64, 28.49], [-6.44, 4.58, 26.55], [-3.65, 5.47, 26.48], [-5.52, 6.32, 24.66], [-4.59, 3.61, 24.82], [-4.57, 8.22, 34.15], [-1.81, 9.13, 34.11], [-3.65, 10.05, 32.3], [-2.73, 7.3, 32.31], [-4.57, 8.22, 30.32], [-1.82, 9.13, 30.37], [-3.65, 10.05, 28.49], [-2.74, 7.3, 28.49], [-4.59, 8.17, 26.55], [-1.82, 9.13, 26.62], [-3.62, 10.03, 24.81], [-2.71, 7.33, 24.81]], "largest_force_eV_per_A": 0.064}, "run_times": ["structure search with the learned potential PET-MAD and D3 (118 atoms): 169 s on 16 vCPUs (AMD EPYC).", "r²SCAN+rVV10 potentials and edges of a bulk crystal in our DFT code (2 atoms): 3 s on 16 vCPUs (AMD EPYC).", "HSE06 band edges of a bulk crystal in our DFT code (2 atoms): 4 s on 16 vCPUs (AMD EPYC).", "r²SCAN+rVV10 relaxation of a slab in our DFT code, 5 runs (48 to 118 atoms): 21 to 475 s each on 16 vCPUs (AMD EPYC, Intel Xeon).", "r²SCAN+rVV10 single point of a slab in our DFT code, 5 runs (48 to 118 atoms): 22 to 448 s each on 16 vCPUs (AMD EPYC, Intel Xeon)."]}